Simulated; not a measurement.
{"material": "Fd-3m LiZn(110) on I-42d AgInSe₂(110)", "family": "metals on semiconductors and insulators", "design": {"substrate": "AgInSe2", "film": "LiZn", "fit": 1}, "method": "One abrupt interface between two stoichiometric slabs in vacuum, at 0 K, with the film strained to the substrate. Indices are on the axes of each space group's standard setting. Each crystal was relaxed beforehand in r²SCAN+rVV10 in VASP. The learned potential PET-MAD ranked its faces and endings, and with D3 chose the arrangement, and but for magnetic metals and some other magnets set the film's thinning and inner displacements and each slab's far face, which DFT holds as they are. r²SCAN+rVV10 in our DFT code (PAW, 480 eV, dipole correction) relaxed up to 6 Å on each side of the interface, and the same atoms of each slab alone, for up to three pairs of endings. The values are those of the pair with the highest work of separation less the cost of its two cuts, which is the potential's less what the bare slabs gain in DFT. Band edges are those of the unstrained bulk crystals in HSE06, plus any spin–orbit shift from r²SCAN in VASP, lined up by the atoms' potentials in each slab's middle, and followed to the interface along any field there.", "check_against_measurements": {"summary": "The barriers were compared with published measurements on 249 pairs, whatever face was measured and with a pair's two barriers related by its measured gap, and were 0.45 eV off for electrons and 0.53 for holes (root mean square), with the largest misses on wide gaps. Their differences between two substrates under one metal beat predicting none, though for electrons only narrowly without the gaps of over 5 eV, but those between two metals on one substrate didn't: they were 0.44 eV off against 0.38, though 70% of those measured at 0.2 eV or more had the right sign. The works were compared with those of 62 pairs, mostly from liquid drops on ceramics or glass and then raised by 28% (the median by which the solid metals' calculated surface energies exceed their liquids' measured surface tensions), and were 0.76 J/m² too high on average, most of all on nitrides, SiC and diamond, and their differences were worse than predicting none (1.04 against 0.54 J/m²). The dipole is unchecked. Where two metals' barriers were calculated to differ by 0.65 eV or more, the measured difference was typically a third of that, so a ranking of metals is the calculation's, and may not hold in real contacts. The 25 electron barriers that were calculated at 0.6 eV or less, with 1.5 eV or more for holes, were 0.5 eV too low on average. About a fifth of the library was added after this comparison: most of its magnets, ordered alloys and semimetals, every crystal of over 24 atoms, and those with Pr, Nd or a noble gas. Eleven electron barriers with those metals, seven of them Cr's, were then 0.77 eV off, or 0.43 without Cr on BN, which was 2.2 eV too low. Three more were stopped unfinished.", "properties": {"electron barrier": {"bar": "missed, with an error in a change of substrate of 0.63 eV, against a bar of 0.40 and 1.31 for predicting no change", "least_change_taken_as_resolved": "0.65 eV"}, "hole barrier": {"bar": "missed, with an error in a change of substrate of 0.80 eV, against a bar of 0.40 and 1.71 for predicting no change", "least_change_taken_as_resolved": "0.8 eV"}}, "failed": {"a barrier's change between two metals on one substrate": "an error of 0.44 eV, against a bar of 0.40 and 0.38 for predicting no change", "work of separation": "an error in a change of 1.04 J/m², against a bar of 0.45 and 0.54 for predicting no change"}}, "known_limit": "Against measurements of liquid metals on crystals with a gap, this method's works of separation did worse than predicting no change. They are those of ideal, clean faces, and can be many times the measured ones, above all on diamond, SiC and nitrides. Our DFT code often warns that a k-mesh, which is shifted off Γ, lacks the crystal's symmetry. For 107 bulk crystals with that warning, the HSE06 gaps were within 0.1 eV of VASP's. Its effect on the slabs is untested.", "warnings": ["Nothing tests how far the two crystals would react in time, or whether this interface could be grown. Other faces, endings or oxygen contents can give very different values."], "caution": "Some of these results are doubtful; see the notes after them.", "substrate": {"formula": "AgInSe2", "space_group": "I-42d", "lattice_lengths_A": [6.128, 6.128, 11.779], "face": "(110)", "cells_in_the_ending": 1, "outer_planes_before_relaxing": "AgInSe₂, AgInSe₂ at 2.2 Å", "on_the_relaxed_bare_face": "each element's outermost atom lies at a depth of 0.0 Å for Se, 1.1 Å for In and 1.2 Å for Ag", "hse06_gap_eV": 0.88, "r2scan_rvv10_gap_without_spin_orbit_coupling_eV": 0.36, "spin_orbit_coupling_included": true, "bare_ionisation_energy_eV": 5.91, "bare_electron_affinity_eV": 5.03}, "film": {"formula": "LiZn", "space_group": "Fd-3m", "lattice_lengths_A": [6.076, 6.076, 6.076], "face": "(110)", "cells_in_the_ending": 1, "outer_planes_before_relaxing": "Li₂Zn₂, Li₂Zn₂ at 2.1 Å", "on_the_relaxed_bare_face": "each element's outermost atom lies at a depth of 0.0 Å for Li and 0.3 Å for Zn", "note": "The lattice lengths are the unstrained crystal's, and the bare levels the strained film's.", "bare_work_function_eV": 3.96}, "fit": "2 cells of LiZn(110) on 1 of AgInSe₂(110), with [1-12] along [1-11], in 51.0 Å² and 92 atoms; the film is strained by +0.9% and −3.1% in the plane and +1.2% along its normal", "values": {"electron_barrier_eV": -0.41, "hole_barrier_eV": 1.3, "work_of_separation_J_per_m2": 1.57, "shortest_distance_across_A": 2.42, "interface_dipole_eV": -0.65}, "standard_errors": {"electron_barrier_eV": 0.41, "hole_barrier_eV": 0.41, "interface_dipole_eV": 0.41}, "definitions": {"electron_barrier_eV": "The substrate's conduction edge less the Fermi level.", "hole_barrier_eV": "The Fermi level less the substrate's valence edge.", "work_of_separation_J_per_m2": "The energy to part the interface into two relaxed slabs, with the film still strained.", "shortest_distance_across_A": "The shortest distance between an atom of the substrate and one of the film.", "interface_dipole_eV": "How far joining raises the film's levels against the substrate's, from where a common vacuum level puts them.", "standard_errors": "Rough allowances for tied endings, a field in a slab, charge in r²SCAN's bands or a semimetal's gap on the k-mesh. They aren't statistical, and leave out the method's own error."}, "search": ["the learned potential PET-MAD, with D3's dispersion, relaxed 32 placings, and has a work of separation of 1.62 J/m² for this one", "AgInSe₂ ends, before relaxing and in one cell of its face, in AgInSe₂, AgInSe₂ at 2.2 Å", "LiZn ends, before relaxing and in one cell of its face, in Li₂Zn₂, Li₂Zn₂ at 2.1 Å"], "other_endings": [], "bonding": "shortest distance across 2.42 Å (Li–Se, the film's atom first); contacts within 1.17 times their covalent radii and 0.7 Å of both atoms' shortest: Li–Se 11.8 per nm² at 2.42–2.65 Å, Zn–Ag 3.9 per nm² at 2.54–2.97 Å, Zn–Se 3.9 per nm² at 2.59–2.75 Å, Li–Ag 5.9 per nm² at 2.59–2.87 Å, Zn–In 2.0 per nm² at 2.61 Å, Li–In 3.9 per nm² at 2.92–2.96 Å", "structure": {"cell_A": [[7.312, 0.0, 0.0], [-2.176, 6.981, 0.0], [0.0, 0.0, 50.4]], "symbols": "Se Ag In Se Se Ag In Se Se Ag In Se Se Ag In Se Se Ag In Se Se Ag In Se Se Ag In Se Se Ag In Se Se Ag In Se Se Ag In Se Se Ag In Se Li Li Zn Zn Li Li Zn Zn Li Li Zn Zn Li Li Zn Zn Li Li Zn Zn Li Li Zn Zn Li Li Zn Zn Li Li Zn Zn Li Li Zn Zn Li Li Zn Zn Li Li Zn Zn Li Li Zn Zn", "substrate_atoms": 44, "positions_from_the_learned_potential_A": [[2.7, 6.18, 7.56], [2.33, 3.94, 8.74], [6.84, 0.23, 8.69], [0.02, 2.69, 8.11], [-0.86, 6.19, 10.24], [1.83, 6.79, 9.94], [-1.11, 3.61, 10.24], [3.83, 2.53, 10.32], [0.09, 2.65, 12.37], [7.29, 0.0, 12.39], [2.56, 3.46, 12.39], [2.64, 6.07, 12.38], [3.74, 2.6, 14.53], [6.22, 3.49, 14.55], [3.66, 0.0, 14.55], [-0.98, 6.13, 14.57], [2.68, 6.13, 16.7], [2.57, 3.49, 16.72], [7.31, 0.0, 16.72], [0.08, 2.6, 16.74], [-1.0, 6.09, 18.86], [3.66, 0.0, 18.89], [6.22, 3.49, 18.89], [3.77, 2.64, 18.91], [0.11, 2.64, 21.03], [7.31, 0.0, 21.05], [2.57, 3.49, 21.05], [2.65, 6.09, 21.07], [3.74, 2.6, 23.2], [6.22, 3.49, 23.22], [3.66, 0.0, 23.22], [-0.98, 6.13, 23.24], [2.62, 6.21, 25.44], [2.43, 3.63, 25.16], [5.1, 6.97, 25.35], [0.06, 2.58, 25.43], [-1.05, 6.04, 27.56], [3.56, 0.16, 27.59], [6.09, 3.41, 27.49], [3.59, 2.79, 27.42], [0.01, 2.81, 29.75], [5.09, 5.95, 29.92], [3.01, 3.43, 29.87], [2.46, 6.39, 29.9], [4.85, 1.83, 42.83], [2.23, 1.07, 42.84], [0.02, 2.69, 42.57], [2.32, 3.69, 42.57], [1.17, 1.84, 40.47], [1.16, 4.54, 40.47], [3.61, 2.73, 40.62], [3.46, 0.15, 40.62], [4.75, 1.9, 38.41], [2.33, 0.99, 38.4], [2.49, 6.26, 38.43], [2.42, 3.62, 38.43], [1.11, 1.89, 36.29], [1.22, 4.52, 36.3], [3.59, 2.76, 36.26], [3.49, 0.16, 36.29], [4.88, 1.79, 34.16], [2.27, 1.05, 34.1], [-0.05, 2.78, 34.11], [2.39, 3.67, 34.14], [1.23, 2.2, 31.84], [0.28, 5.33, 29.99], [3.75, 2.72, 32.27], [3.47, 0.19, 32.09], [0.11, 5.32, 42.83], [4.8, 4.56, 42.84], [2.59, 6.18, 42.57], [7.06, 0.2, 42.57], [3.74, 5.33, 40.47], [5.91, 1.05, 40.47], [-1.13, 6.22, 40.62], [6.03, 3.64, 40.62], [0.01, 5.39, 38.41], [4.9, 4.48, 38.4], [-0.08, 2.77, 38.43], [7.16, 0.13, 38.43], [3.72, 5.37, 36.34], [5.97, 1.0, 36.34], [-1.12, 6.23, 36.19], [6.07, 3.61, 36.27], [0.2, 5.31, 33.98], [4.9, 4.51, 34.11], [2.55, 6.23, 34.27], [7.08, 0.22, 34.13], [3.46, 5.36, 31.98], [5.94, 1.19, 31.25], [-1.14, 6.44, 32.18], [5.97, 3.93, 31.83]], "relaxed_positions_A": [[2.7, 6.18, 7.56], [2.33, 3.94, 8.74], [6.84, 0.23, 8.69], [0.02, 2.69, 8.11], [-0.86, 6.19, 10.24], [1.83, 6.79, 9.94], [-1.11, 3.61, 10.24], [3.83, 2.53, 10.32], [0.09, 2.65, 12.37], [7.29, 0.0, 12.39], [2.56, 3.46, 12.39], [2.64, 6.07, 12.38], [3.74, 2.6, 14.53], [6.22, 3.49, 14.55], [3.66, 0.0, 14.55], [-0.98, 6.13, 14.57], [2.68, 6.13, 16.7], [2.57, 3.49, 16.72], [7.31, 0.0, 16.72], [0.08, 2.6, 16.74], [-1.0, 6.09, 18.86], [3.66, 0.0, 18.89], [6.22, 3.49, 18.89], [3.77, 2.64, 18.91], [0.11, 2.64, 21.03], [7.31, 0.0, 21.05], [2.57, 3.49, 21.05], [2.65, 6.09, 21.07], [3.74, 2.6, 23.2], [6.22, 3.49, 23.22], [3.66, 0.0, 23.22], [-0.98, 6.13, 23.24], [2.62, 6.2, 25.4], [2.46, 3.61, 25.22], [5.11, 6.96, 25.38], [0.06, 2.57, 25.4], [-1.06, 6.04, 27.54], [3.56, 0.15, 27.56], [6.1, 3.4, 27.5], [3.61, 2.77, 27.45], [0.03, 2.81, 29.74], [5.07, 5.97, 29.92], [2.94, 3.46, 29.9], [2.43, 6.4, 29.89], [4.84, 1.81, 42.94], [2.23, 1.04, 42.95], [0.02, 2.67, 42.68], [2.31, 3.67, 42.68], [1.17, 1.82, 40.58], [1.16, 4.51, 40.58], [3.61, 2.71, 40.73], [3.46, 0.13, 40.73], [4.75, 1.88, 38.52], [2.32, 0.97, 38.51], [2.48, 6.23, 38.55], [2.42, 3.59, 38.55], [1.13, 1.88, 36.39], [1.22, 4.52, 36.33], [3.61, 2.76, 36.29], [3.49, 0.16, 36.33], [4.92, 1.79, 34.15], [2.3, 1.03, 34.13], [-0.0, 2.77, 34.21], [2.43, 3.66, 34.17], [1.21, 2.14, 31.91], [0.26, 5.33, 30.05], [3.76, 2.72, 32.26], [3.46, 0.17, 32.09], [0.1, 5.3, 42.94], [4.79, 4.53, 42.95], [2.58, 6.16, 42.68], [7.05, 0.18, 42.68], [3.74, 5.31, 40.58], [5.9, 1.02, 40.58], [-1.14, 6.2, 40.73], [6.02, 3.62, 40.73], [0.0, 5.37, 38.52], [4.89, 4.46, 38.51], [-0.09, 2.74, 38.55], [7.16, 0.1, 38.55], [3.73, 5.36, 36.43], [5.98, 1.0, 36.38], [-1.12, 6.22, 36.2], [6.06, 3.62, 36.31], [0.22, 5.3, 33.96], [4.93, 4.52, 34.16], [2.58, 6.22, 34.31], [7.12, 0.2, 34.14], [3.51, 5.39, 32.01], [5.96, 1.16, 31.29], [-1.14, 6.41, 32.16], [5.98, 3.92, 31.86]], "largest_force_eV_per_A": 0.02}, "notes_on_the_results": {"warnings": ["The Fermi level has reached r²SCAN's own conduction band, whose carriers hold it back, so the barriers are less sure. The edges are read just behind the relaxed atoms.", "A negative barrier's size isn't reliable, since the edges were corrected after the charge had settled, and the k-mesh misses the band's extremum. It means that there is little or no barrier, and that the other is about the gap.", "The joined cell has rearranged, moving an atom of Li in LiZn by 2.4 Å, and another search could end elsewhere.", "The crystals have begun to react or mix, and the values include that. These atoms have lost at least half of their shortest bonds to their own crystal, and are bonded to the other: 1 Li of LiZn (from Li to Se)."]}, "run_times": ["structure search with the learned potential PET-MAD and D3 (92 atoms): 166 s on 16 vCPUs (AMD EPYC).", "r²SCAN+rVV10 potentials and edges of a bulk crystal in our DFT code (8 atoms): 7 s on 16 vCPUs (AMD EPYC).", "HSE06 band edges of a bulk crystal in our DFT code (8 atoms): 14 s on 16 vCPUs (AMD EPYC).", "r²SCAN+rVV10 relaxation of a slab in our DFT code, 3 runs (44 to 92 atoms): 35 to 164 s each on 16 vCPUs (AMD EPYC, Intel Xeon).", "r²SCAN+rVV10 single point of a slab in our DFT code, 3 runs (44 to 92 atoms): 75 to 566 s each on 16 vCPUs (Intel Xeon)."]}